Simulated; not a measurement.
{"formula": "SrNiAl9", "space_group": "P6_3/mmc", "property": "plasma frequency and Fermi velocity", "method": {"name": "r²SCAN", "program": "The DFT code and BoltzTraP2 26.3.1", "known_error": "In our tests on 28 metals, its plasma frequencies missed the measured ones by 13% in the median and were mostly too high, most of all in the magnets Fe and FeSn, at 1.7 and 2.6 times the measured."}, "notes": ["BoltzTraP2 interpolated the bands from 297 irreducible k-points. The sums over the Fermi surface are at 300 K, without spin–orbit coupling. The plasma frequency is Drude's, unscreened. All electrons are taken to have one mean free path λ, which isn't calculated. Correlations that make electrons heavier are left out."], "structure": {"cell": {"a": 7.568, "c": 7.99}, "sites": [["Sr", "2b", 0, 0, 0.25], ["Ni", "2c", "1/3", "2/3", 0.25], ["Al", "6h", 0.5214, 0.0428, 0.25], ["Al", "12k", 0.2108, 0.4216, 0.0137]], "relaxed_in": "r²SCAN", "starting_structure": "a guess, made by putting other elements into another crystal's structure, and relaxing or resizing it with learned potentials"}, "values": {"plasma_frequency_eV": 4.46, "rms_fermi_velocity_1e5_m_per_s": 7.16, "resistivity_times_mean_free_path_1e-16_ohm_m2": 18.5, "lowest_plasma_frequency_eV": 4.35, "highest_plasma_frequency_eV": 4.66, "resistivity_times_mean_free_path_along_best_axis_1e-16_ohm_m2": 17.7, "resistivity_times_mean_free_path_along_worst_axis_1e-16_ohm_m2": 19.0}, "ground_state": {"method": "r²SCAN", "program": "dft", "energy_above_hull_meV_per_atom": 5, "magnetic_order": "none"}, "notes_on_the_results": {"notes": ["The plasma frequency is 4.35 eV in the ab plane and 4.66 along c, with a root mean square of 4.46. On their own k-mesh, these sums have 0.27 states per eV and atom at the Fermi level.", "The resistivity times λ is 19.0 × 10⁻¹⁶ Ω m² in the ab plane and 17.7 along c, with a harmonic mean of 18.5."]}, "run_times": {"this_property": ["r²SCAN single point with band energies, 7 runs (22 atoms, 135 k-points): from 10 s (bands at 28 k-points) to 23 s (bands at 297 k-points) on 16 vCPUs (AMD EPYC), summing to 2.1 min.", "BoltzTraP2, band interpolation and Boltzmann transport, 4 runs (22 atoms, 12 bands): from 5 s (28 irreducible k-points) to 8 s (297 irreducible k-points) on 4 vCPUs (Intel Xeon), summing to 25 s.", "Together these used 35 vCPU-minutes."]}}